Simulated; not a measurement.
{"formula": "YMo2SiC", "space_group": "Cmcm", "property": "orbital make-up of the electronic states", "method": {"name": "r²SCAN, with Löwdin's projections of the states", "program": "our DFT code", "known_error": "In our tests on 61 crystals, our DFT code and VASP agreed within 0.05 eV on a centre and 1 point on a share nine times in ten, but another choice of orbitals often changes a share by 10 to 60% of itself, and typically moves a centre by 0.1 eV, or by 0.3 for an early metal's d and 0.7 for a metal's p."}, "notes": ["Our DFT code projects the states on free atoms' orbitals, made orthogonal by Löwdin's method, and our own script averages over energy, so counts and shares are approximate.", "A shell's centre is the mean energy of the middle 80% of its filled states, over all its element's atoms, and its marks are the means around their 10% and 90% points. Its count includes its share of the bonds, so a formally empty shell has one too.", "Energies are from the Fermi level, and states are counted down to −17 eV. A shell may have gaps between its marks, so its centre is a mean and needn't be a level. Weight in a distant band can pull a mark far out, and the centre too.", "Densities of states are of both spins, and are converged to about 5%, except beside narrow peaks and in dips. Those at the Fermi level are averaged over about 0.1 eV, so beside a steep edge they take in its tail.", "The rest of the states lies in shells that aren't named, such as most elements' outer s, or in no orbital, as between the atoms. Most metals' empty p shells aren't projected on, so their neighbours' counts and shares take in part of that weight.", "The d shell of Y is wide enough to take in part of the neighbours' states, so its weight in the filled states and at the Fermi level can be too high."], "structure": {"cell": {"a": 3.707, "b": 11.368, "c": 7.648}, "sites": [["Y", "4c", 0, 0.4654, 0.25], ["Mo", "8f", 0, 0.1697, 0.0593], ["Si", "4c", 0, 0.7463, 0.25], ["C", "4a", 0, 0, 0]], "relaxed_in": "r²SCAN", "starting_structure": "a guess, made by putting other elements into another crystal's structure, and relaxing or resizing it with learned potentials"}, "values": {"filled_shells": {"Y 4d": {"electrons_per_atom": 1.9, "centre_eV": null, "lower_mark_eV": null, "upper_mark_eV": -0.6}, "Mo 4d": {"electrons_per_atom": 5.2, "centre_eV": -2.8, "lower_mark_eV": -5.8, "upper_mark_eV": -0.7}, "Si 3p": {"electrons_per_atom": 2.9, "centre_eV": -3.5, "lower_mark_eV": -5.0, "upper_mark_eV": -1.3}, "C 2p": {"electrons_per_atom": 3.2, "centre_eV": -3.39, "lower_mark_eV": -4.7, "upper_mark_eV": -1.4}}, "states_at_the_fermi_level_per_eV_per_atom": 0.44, "mean_states_per_eV_per_atom_in_ranges_from_the_fermi_level": {"−1.5 to 0 eV": 0.55, "−0.3 to 0 eV": 0.41, "0 to 0.3 eV": 0.44, "0 to 1.5 eV": 0.58}, "shares_at_the_fermi_level_percent": {"Mo 4d": 66, "Y 4d": 14, "C 2p": 8, "Si 3p": 6, "the rest": 6}, "states_at_the_fermi_level_per_eV_per_atom_of_its_element": {"Y 4d": 0.3, "Mo 4d": 0.73, "Si 3p": 0.14, "C 2p": 0.17}}, "ground_state": {"method": "r²SCAN", "program": "our DFT code", "energy_above_hull_meV_per_atom": 23, "magnetic_order": "none"}, "notes_on_the_results": {"notes": ["Part of Y 4d lies far down, among the s bands, which pull its lower mark down to −8.4 eV, and can pull its centre too, which comes out at −2.83 eV, so neither is given as a value.", "Within 1.5 eV of the Fermi level the density of states, per eV and atom and averaged over about 0.1 eV, is highest (0.83) at −1.40 eV. Within 1.5 eV of the Fermi level it is lowest (0.36) at +0.60 eV."]}, "run_times": {"this_property": ["Our DFT code, r²SCAN single point with density of states (10 atoms, 500 k-points, 3,249-point k-mesh for the density of states): 29 s on 16 vCPUs (AMD EPYC)."]}}